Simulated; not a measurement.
{"subject": "Diffusion of the Al interstitial along the Σ9 (221)[1-10] symmetric tilt boundary of NiAl (CsCl type)", "series": ["Interstitials diffusing along the Σ9 (221)[1-10] symmetric tilt boundary of NiAl (CsCl type), in which the moving element changes", "Diffusion of the Al interstitial along grain boundaries of NiAl (CsCl type), in which the boundary changes"], "method": "Plane-wave PAW r²SCAN, at a cutoff of 480 eV, with no spin–orbit coupling, zero-point energy, tunnelling or entropy. The periodic cell has 168 sites and one defect, 8.6 Å from its images. Its size is fixed, as are the atoms at its second boundary, 13.9 Å away. The perfect crystal's cell has 128 sites, and meshes that are about as dense. A learned potential proposed the defect's forms and the hops between them, some of several atoms at once, within about 4.5 Å of the boundary. An optimiser of ours then relaxed on r²SCAN's forces the forms that might be lowest, and the forms and saddles of the lowest routes, aiming at 0.03 eV/Å, on 5 k-points and with a Gaussian smearing of 0.25 eV. Those runs had no spin. Each relaxed hop was traced from end to end, in steps that move no atom by more than about 1 Å, so a short one may have no points but its ends and its top. No frequencies were calculated. Each energy is a single point on 30 k-points, with a search for lower electronic states, extrapolated from a smearing of 0.15 eV. There the program solves a few k-points and interpolates to the rest, and the search's trials take a coarser mesh. The other methods are such single points on r²SCAN's deciding structures, on 30 k-points, scaled to their own volume of NiAl: PBEsol (360 eV, lengths × 0.9993) and RPBE (360 eV, lengths × 1.0186). Lengths, charges and moments are r²SCAN's. A route is a chain of hops that carries the defect on without end, at least partly along the named direction, and its migration barrier is its highest point over that defect's lowest form. Forms with Al on the other element's site, beside an extra atom of that, were sought too, and a barrier counts from one if it's lowest. Hops to them weren't sought systematically, though any that turned up count, and that atom wasn't followed away. The clean boundary has the crystal's composition, and a strongly bound defect may mean that a real one doesn't. Each migration barrier counts from the lowest state in its own cell, so where the boundary binds the mover it can have a higher one than the crystal and still carry more.", "known_errors": "In random cases without a gap, a second search, twice as hard and on another potential, changed the easiest direction's value by 0.03 eV on average (2% of the mean value), and by over 0.1 eV in 4 of 32, and the other direction's by 0.02 eV on average (1% of the mean value), and by over 0.1 eV in 3 of 32. In tests, mostly of metals' grain boundaries, a new search in a cell of about twice the area changed the easiest direction's value by 0.15 eV on average (8% of the mean value), and by over 0.1 eV in 7 of 12, and the other direction's by 0.13 eV on average (6% of the mean value), and by over 0.1 eV in 3 of 11. One ordered boundary or interface at 0 K isn't a real one, which is more disordered and has many routes.", "lab_check": "Too few measurements could be compared to pass or fail our migration barriers in conducting compounds. The mean error of r²SCAN was 1.56 eV for 3 loosely measured activation energies of guests in films of TiN (205% of their size, with all of ours too high). Such measurements disagree widely, and a film may have open gaps between its grains.", "clean_boundary": {"method": "r²SCAN", "crystal": "CsCl type", "sigma": 9, "disorientation_deg": 38.94, "energy_J_m2": 1.198, "excess_volume_A": 0.5, "roomiest_hole_radius_A": 2.11, "roomiest_hole_radius_in_the_bulk_A": 1.6, "repeat_in_coincidence_cells": 1, "found_by": "A search of 5,180 trials on interatomic potentials, ranked by the learned PET-MAD, varied the grains' slide, the boundary's number of atoms and its repeat, at the crystal's composition. r²SCAN relaxed the lowest candidates, and this is the lowest of those that ended soundly, or the simplest that ties with it. Another form lies within 3% of its energy."}, "doubts": ["Some of these results are doubtful; see the notes after them."], "in_the_perfect_crystal": [{"defect": "the Al interstitial", "searched": {"PET-MAD": {"starts": 152, "forms": 9, "paths": 242}, "r²SCAN": {"forms": 5, "paths": 5, "further_tops_looked_at": 36}}, "forms": [{"form": "A", "antisites": ["Al on Ni"], "atoms_between_sites": ["Ni", "Ni"], "Al_atom_farthest_off_a_site": {"neighbours_A": {"Ni": [2.25, 2.65, 2.68, 2.83, 2.87, 2.87], "Al": [2.57, 2.57, 2.58, 2.58, 2.66, 2.66, 2.79, 2.79]}, "next_atom_beyond_those_A": 3.77, "Voronoi_volume_A3": 12.4, "from_the_nearest_Al_site_A": 2.39, "Bader_charge_e": 0.84}, "host_atoms_well_off_their_sites": 3, "over_the_lowest_form_eV": {"r²SCAN": 0.0}}, {"form": "B", "atoms_between_sites": ["Al", "Al"], "Al_atom_farthest_off_a_site": {"neighbours_A": {"Ni": [2.16, 2.16, 2.53, 2.53, 2.53, 2.53], "Al": [2.24, 2.44, 2.44]}, "next_atom_beyond_those_A": 2.87, "Voronoi_volume_A3": 10.5, "from_the_nearest_Al_site_A": 1.12}, "host_atoms_well_off_their_sites": 2, "over_the_lowest_form_eV": {"r²SCAN": 0.22}}, {"form": "C", "antisites": ["Al on Ni"], "atoms_between_sites": ["Ni", "Ni"], "Al_atom_farthest_off_a_site": {"neighbours_A": {"Al": [2.56, 2.56, 2.63, 2.63, 2.63, 2.63, 2.7, 2.7], "Ni": [2.67, 2.67, 2.68, 2.94, 2.95, 2.95, 2.96]}, "next_atom_beyond_those_A": 4.06, "Voronoi_volume_A3": 13.0, "from_the_nearest_Al_site_A": 2.32}, "host_atoms_well_off_their_sites": 3, "over_the_lowest_form_eV": {"r²SCAN": 0.35}}, {"form": "D", "antisites": ["Al on Ni"], "atoms_between_sites": ["Ni", "Ni"], "Al_atom_farthest_off_a_site": {"neighbours_A": {"Al": [2.61, 2.61, 2.61, 2.61, 2.61, 2.61, 2.61, 2.61], "Ni": [2.76, 2.77, 2.79, 2.8, 2.84, 2.84]}, "next_atom_beyond_those_A": 4.05, "Voronoi_volume_A3": 12.8, "from_the_nearest_Al_site_A": 2.45, "Bader_charge_e": 0.05}, "host_atoms_well_off_their_sites": 3, "over_the_lowest_form_eV": {"r²SCAN": 0.42}}, {"form": "E", "antisites": ["Al on Ni"], "atoms_between_sites": ["Ni", "Ni"], "Al_atom_farthest_off_a_site": {"neighbours_A": {"Al": [2.6, 2.6, 2.6, 2.6, 2.61, 2.61, 2.61, 2.61], "Ni": [2.65, 2.65, 2.81, 2.81, 2.83, 2.84]}, "next_atom_beyond_those_A": 4.06, "Voronoi_volume_A3": 12.6, "from_the_nearest_Al_site_A": 2.48, "Bader_charge_e": 0.61}, "host_atoms_well_off_their_sites": 3, "over_the_lowest_form_eV": {"r²SCAN": 0.46}}], "main_hops": [{"hop": 1, "between_forms": ["B", "B"], "atoms_that_move_A": [["Al", 1.69], ["Al", 0.98], ["Al", 0.98]], "Al_at_the_top": {"neighbours_A": {"Ni": [2.07, 2.3, 2.37, 2.56], "Al": [2.27, 2.38, 2.58, 2.69]}, "next_atom_beyond_those_A": 2.73, "Voronoi_volume_A3": 10.9}, "top_over_its_two_ends_eV": {"r²SCAN": [0.15, 0.15]}, "top_over_the_lowest_form_eV": {"r²SCAN": 0.37}}], "lowest_route_in_any_direction": {"hops_in_a_repeat": 2, "repeat_A": 5.73, "highest_hop": 1, "migration_barrier_eV": {"r²SCAN": 0.37, "PBEsol": 0.33, "RPBE": 0.29}}}], "at_the_boundary": [{"defect": "the Al interstitial", "searched": {"PET-MAD": {"starts": 264, "forms": 19, "paths": 143}, "r²SCAN": {"forms": 9, "paths": 3, "further_tops_looked_at": 1}}, "forms": [{"form": "A", "antisites": ["Al on Ni"], "atoms_between_sites": ["Ni"], "Al_atom_farthest_off_a_site": {"height_A": 1.42, "neighbours_A": {"Ni": [2.35, 2.44, 2.52, 2.54, 2.57], "Al": [2.57, 2.6, 2.7, 2.76, 2.81, 2.83, 2.89]}, "next_atom_beyond_those_A": 3.77, "Voronoi_volume_A3": 12.9, "from_the_nearest_Al_site_A": 2.4}, "host_atoms_well_off_their_sites": 2, "over_the_lowest_form_eV": {"r²SCAN": 0.0}}, {"form": "B", "antisites": ["Al on Ni"], "atoms_between_sites": ["Ni"], "Al_atom_farthest_off_a_site": {"height_A": 1.49, "neighbours_A": {"Ni": [2.33, 2.41, 2.49, 2.52, 2.71], "Al": [2.58, 2.58, 2.61, 2.7, 2.74, 2.77, 2.82]}, "next_atom_beyond_those_A": 3.59, "Voronoi_volume_A3": 12.3, "from_the_nearest_Al_site_A": 2.4}, "host_atoms_well_off_their_sites": 2, "over_the_lowest_form_eV": {"r²SCAN": 0.26}}, {"form": "C", "antisites": ["Al on Ni"], "atoms_between_sites": ["Ni"], "Al_atom_farthest_off_a_site": {"height_A": 1.42, "neighbours_A": {"Ni": [2.33, 2.38, 2.43, 2.56, 2.56], "Al": [2.6, 2.6, 2.7, 2.71, 2.82, 2.86, 2.86]}, "next_atom_beyond_those_A": 3.84, "Voronoi_volume_A3": 12.6, "from_the_nearest_Al_site_A": 2.36}, "host_atoms_well_off_their_sites": 2, "over_the_lowest_form_eV": {"r²SCAN": 0.48}}, {"form": "D", "antisites": ["Al on Ni"], "atoms_between_sites": ["Ni"], "Al_atom_farthest_off_a_site": {"height_A": 2.65, "neighbours_A": {"Ni": [2.41, 2.5, 2.61, 2.7, 2.77, 2.8], "Al": [2.61, 2.62, 2.62, 2.63, 2.67, 2.7, 2.71]}, "next_atom_beyond_those_A": 3.94, "Voronoi_volume_A3": 12.7, "from_the_nearest_Al_site_A": 2.35}, "host_atoms_well_off_their_sites": 2, "over_the_lowest_form_eV": {"r²SCAN": 0.61}}, {"form": "E", "antisites": ["Al on Ni"], "atoms_between_sites": ["Ni"], "Al_atom_farthest_off_a_site": {"height_A": 1.56, "neighbours_A": {"Ni": [2.49, 2.49, 2.5, 2.6, 3.07, 3.07], "Al": [2.51, 2.57, 2.57, 2.64, 2.68, 2.72, 3.0, 3.0]}, "next_atom_beyond_those_A": 4.05, "Voronoi_volume_A3": 12.7, "from_the_nearest_Al_site_A": 2.4}, "host_atoms_well_off_their_sites": 2, "over_the_lowest_form_eV": {"r²SCAN": 0.7}}, {"form": "F", "atoms_between_sites": ["Al"], "Al_atom_farthest_off_a_site": {"height_A": 1.0, "neighbours_A": {"Al": [2.44, 2.47, 2.53, 2.58, 2.58, 2.78], "Ni": [2.49, 2.55, 2.55, 2.56, 2.57]}, "next_atom_beyond_those_A": 3.43, "Voronoi_volume_A3": 12.2, "from_the_nearest_Al_site_A": 2.02}, "host_atoms_well_off_their_sites": 1, "over_the_lowest_form_eV": {"r²SCAN": 0.85}}, {"form": "G", "atoms_between_sites": ["Al", "Al"], "Al_atom_farthest_off_a_site": {"height_A": 0.53, "neighbours_A": {"Ni": [2.36, 2.42, 2.49, 2.56, 2.66], "Al": [2.41, 2.5, 2.54, 2.56, 2.83, 2.88, 3.05]}, "next_atom_beyond_those_A": 3.6, "Voronoi_volume_A3": 12.3, "from_the_nearest_Al_site_A": 1.23}, "host_atoms_well_off_their_sites": 2, "over_the_lowest_form_eV": {"r²SCAN": 1.02}}, {"form": "H", "antisites": ["Al on Ni"], "atoms_between_sites": ["Ni"], "Al_atom_farthest_off_a_site": {"height_A": 2.68, "neighbours_A": {"Ni": [2.38, 2.39, 2.53, 2.75, 2.78, 2.83], "Al": [2.61, 2.63, 2.64, 2.66, 2.67, 2.73, 2.79]}, "next_atom_beyond_those_A": 3.66, "Voronoi_volume_A3": 12.6, "from_the_nearest_Al_site_A": 2.41}, "host_atoms_well_off_their_sites": 2, "over_the_lowest_form_eV": {"r²SCAN": 1.09}}, {"form": "I", "atoms_between_sites": ["Al"], "Al_atom_farthest_off_a_site": {"height_A": 1.18, "neighbours_A": {"Ni": [2.39, 2.45, 2.45, 2.67, 2.67], "Al": [2.4, 2.42, 2.48, 2.51, 2.51, 2.83]}, "next_atom_beyond_those_A": 3.3, "Voronoi_volume_A3": 11.6, "from_the_nearest_Al_site_A": 1.76}, "host_atoms_well_off_their_sites": 1, "over_the_lowest_form_eV": {"r²SCAN": 1.86}}], "main_hops": [{"hop": 1, "between_forms": ["F", "G"], "atoms_that_move_A": [["Al", 1.02], ["Al", 0.84]], "Al_at_the_top": {"height_A": 0.72, "neighbours_A": {"Ni": [2.4, 2.44, 2.47, 2.76], "Al": [2.47, 2.47, 2.51, 2.59, 2.67, 2.76]}, "next_atom_beyond_those_A": 3.02, "Voronoi_volume_A3": 12.7}, "top_over_its_two_ends_eV": {"r²SCAN": [0.21, 0.03]}, "top_over_the_lowest_form_eV": {"r²SCAN": 1.06}}, {"hop": 2, "between_forms": ["F", "I"], "atoms_that_move_A": [["Al", 2.22], ["Al", 1.84]], "Al_at_the_top": {"height_A": 0.22, "neighbours_A": {"Ni": [2.27, 2.58, 2.58, 2.61, 2.61], "Al": [2.43, 2.5, 2.6, 2.6, 2.86]}, "next_atom_beyond_those_A": 3.22, "Voronoi_volume_A3": 13.2}, "top_over_its_two_ends_eV": {"r²SCAN": [1.23, 0.21]}, "top_over_the_lowest_form_eV": {"r²SCAN": 2.08}}, {"hop": 3, "between_forms": ["F", "I"], "atoms_that_move_A": [["Al", 2.12], ["Al", 1.96]], "Al_at_the_top": {"height_A": 1.1, "neighbours_A": {"Ni": [2.32, 2.42, 2.51, 2.57, 2.91], "Al": [2.4, 2.41, 2.45, 2.59, 2.76, 2.79]}, "next_atom_beyond_those_A": 3.3, "Voronoi_volume_A3": 12.0}, "top_over_its_two_ends_eV": {"r²SCAN": [1.42, 0.4]}, "top_over_the_lowest_form_eV": {"r²SCAN": 2.27}}], "lowest_route_along_[1-10]": {"hops_in_a_repeat": 2, "repeat_A": {"[1-10]": 4.05, "[11-4]": 0.0}, "highest_hop": 1, "migration_barrier_eV": {"r²SCAN": 1.06, "PBEsol": 1.02, "RPBE": 0.94}}, "lowest_route_along_[11-4]": {"hops_in_a_repeat": 2, "repeat_A": {"[1-10]": 2.02, "[11-4]": 6.08}, "highest_hop": 3, "migration_barrier_eV": {"r²SCAN": 2.27, "PBEsol": 2.16, "RPBE": 1.96}}}], "result": {"in the perfect crystal": {"migration_barrier_eV": {"r²SCAN": 0.37, "PBEsol": 0.33, "RPBE": 0.29}}, "along [1-10]": {"migration_barrier_eV": {"r²SCAN": 1.06, "PBEsol": 1.02, "RPBE": 0.94}}, "along [11-4]": {"migration_barrier_eV": {"r²SCAN": 2.27, "PBEsol": 2.16, "RPBE": 1.96}}, "segregation_energy_eV_negative_if_bound": {"r²SCAN": -5.06, "PBEsol": -4.89, "RPBE": -4.56}, "easiest_top_over_the_lowest_state_in_the_perfect_crystal_eV": {"r²SCAN": -4.0, "PBEsol": -3.87, "RPBE": -3.62}, "easiest_direction_less_the_perfect_crystal_eV": {"r²SCAN": 0.68, "PBEsol": 0.69, "RPBE": 0.65}, "agreement": "The methods agree on the sign. In r²SCAN, PBEsol and RPBE the migration barrier is higher along the boundary. They span 0.04 eV, or 6% of the largest.", "with_the_segregation_energy_counted": {"about": "That difference plus the segregation energy is the change in the activation energy of the flux that this defect carries, while it's dilute and in equilibrium with the perfect crystal. A strongly bound one soon fills its sites, and then gains less. Another defect may carry more.", "easiest_direction_less_the_perfect_crystal_eV": {"r²SCAN": -4.38, "PBEsol": -4.2, "RPBE": -3.91}, "agreement": "The methods agree on the sign. In r²SCAN, PBEsol and RPBE that flux has a lower activation energy along the boundary. They span 0.47 eV, or 11% of the largest."}, "log10_rates": {"about": "The common logarithm of (kT/h) exp(−E/kT), per second, with that migration barrier as E. The prefactor is assumed, and entropies and correlation are left out, so it may be off by a few powers of ten. It's for a defect that is already there.", "at_100_C": {"easiest direction": {"r²SCAN": -1.4, "PBEsol": -0.9, "RPBE": 0.2, "spread": 1.6}, "perfect crystal": {"r²SCAN": 7.9, "PBEsol": 8.4, "RPBE": 9.0, "spread": 1.1}}, "at_400_C": {"easiest direction": {"r²SCAN": 5.2, "PBEsol": 5.5, "RPBE": 6.1, "spread": 0.9}, "perfect crystal": {"r²SCAN": 10.4, "PBEsol": 10.7, "RPBE": 11.0, "spread": 0.6}}}}, "structures": {"of": "the Al interstitial, at the boundary, relaxed in r²SCAN", "cell_A": [[6.075, 6.075, 0.0], [-6.075, 6.075, 0.0], [0.0, 0.0, 27.7289]], "boundary_at_z_A": 13.86, "symbols": "Ni Ni Ni Ni Ni Ni Ni Ni Ni Ni Ni Ni Al Al Al Al Al Al Al Al Al Ni Ni Ni Ni Ni Ni Ni Ni Ni Ni Ni Ni Ni Ni Ni Ni Ni Ni Ni Ni Ni Ni Ni Ni Ni Ni Ni Ni Ni Ni Ni Ni Ni Ni Ni Ni Ni Ni Ni Ni Ni Ni Ni Ni Ni Ni Ni Ni Ni Ni Ni Ni Ni Ni Ni Ni Ni Ni Ni Ni Ni Ni Ni Ni Ni Ni Ni Ni Ni Ni Ni Ni Al Al Al Al Al Al Al Al Al Al Al Al Al Al Al Al Al Al Al Al Al Al Al Al Al Al Al Al Al Al Al Al Al Al Al Al Al Al Al Al Al Al Al Al Al Al Al Al Al Al Al Al Al Al Al Al Al Al Al Al Al Al Al Al Al Al Al Al Al Al Al Al Al Al Al Al", "lowest_form_A": [[2.02, 8.18, 1.28], [-0.0, 6.52, 1.34], [-0.0, 10.44, 26.16], [2.02, 12.04, 26.34], [4.05, 2.11, 1.28], [2.02, 0.44, 1.34], [2.02, 4.37, 26.16], [4.05, 5.97, 26.34], [6.08, 8.18, 1.28], [4.05, 6.52, 1.34], [4.05, 10.44, 26.16], [6.08, 12.04, 26.34], [2.02, 10.37, 0.31], [-0.0, 8.34, 27.45], [2.02, 6.4, 27.49], [4.05, 4.29, 0.31], [2.02, 2.27, 27.45], [4.05, 0.33, 27.49], [6.08, 10.37, 0.31], [4.05, 8.34, 27.45], [6.08, 6.4, 27.49], [2.02, 10.28, 2.72], [2.02, 7.65, 3.64], [0.0, 10.87, 4.51], [0.0, 8.23, 5.41], [2.03, 11.61, 6.36], [2.02, 8.89, 7.36], [2.02, 6.2, 8.34], [-0.0, 9.62, 9.24], [0.0, 6.82, 10.11], [2.03, 10.21, 10.98], [2.03, 7.83, 12.28], [0.0, 6.19, 12.43], [0.08, 10.05, 15.16], [2.07, 11.74, 15.14], [0.02, 7.91, 16.58], [-0.04, 10.6, 17.58], [2.02, 7.27, 18.47], [2.03, 10.01, 19.38], [0.0, 6.6, 20.32], [-0.0, 9.31, 21.28], [-0.01, 12.01, 22.26], [2.02, 8.6, 23.2], [2.02, 11.36, 24.05], [-0.0, 8.03, 24.98], [4.05, 4.2, 2.72], [4.05, 1.58, 3.64], [2.02, 4.8, 4.51], [2.02, 2.16, 5.41], [4.05, 5.53, 6.38], [4.05, 2.82, 7.37], [4.06, 0.13, 8.32], [2.02, 3.54, 9.26], [2.02, 0.74, 10.08], [4.04, 4.11, 11.04], [4.07, 1.78, 12.28], [2.01, 0.18, 12.41], [2.01, 4.03, 15.18], [4.1, 5.59, 15.25], [2.05, 1.88, 16.62], [2.08, 4.46, 17.61], [4.06, 1.26, 18.42], [4.06, 3.9, 19.34], [2.03, 0.52, 20.32], [2.02, 3.22, 21.3], [2.02, 5.93, 22.26], [4.05, 2.52, 23.19], [4.05, 5.29, 24.04], [2.02, 1.96, 24.98], [6.07, 10.27, 2.73], [6.07, 7.65, 3.64], [4.05, 10.87, 4.51], [4.05, 8.23, 5.42], [6.07, 11.61, 6.38], [6.07, 8.89, 7.37], [6.07, 6.21, 8.32], [4.05, 9.62, 9.26], [4.04, 6.84, 10.12], [6.08, 10.19, 11.03], [6.05, 7.83, 12.32], [4.04, 6.14, 12.41], [2.08, 8.34, 14.88], [5.95, 11.62, 15.22], [4.05, 7.96, 16.57], [4.09, 10.58, 17.57], [6.07, 7.34, 18.4], [6.08, 9.97, 19.35], [4.05, 6.6, 20.32], [4.05, 9.31, 21.28], [4.06, 12.01, 22.26], [6.07, 8.6, 23.19], [6.07, 11.36, 24.04], [4.05, 8.03, 24.98], [-0.0, 11.65, 2.27], [0.0, 8.81, 2.73], [0.0, 6.25, 3.98], [2.02, 9.58, 5.01], [2.02, 6.86, 5.93], [-0.0, 10.25, 6.87], [0.0, 7.56, 7.8], [2.02, 10.93, 8.71], [2.02, 8.19, 9.74], [0.0, 11.66, 10.86], [-0.0, 8.87, 11.55], [1.91, 10.05, 13.33], [-0.02, 11.86, 13.62], [-0.16, 7.87, 14.13], [2.01, 6.42, 16.24], [1.95, 9.37, 17.0], [2.03, 11.98, 17.9], [0.0, 8.62, 18.92], [-0.0, 11.35, 19.86], [2.02, 7.96, 20.82], [2.02, 10.65, 21.75], [0.0, 7.28, 22.68], [-0.0, 10.02, 23.66], [2.02, 6.56, 24.76], [2.02, 9.33, 25.53], [2.02, 5.57, 2.27], [2.02, 2.73, 2.73], [2.02, 0.18, 3.98], [4.05, 3.51, 5.01], [4.05, 0.8, 5.92], [2.02, 4.18, 6.88], [2.02, 1.49, 7.8], [4.04, 4.86, 8.75], [4.05, 2.11, 9.74], [2.02, 5.58, 10.9], [2.02, 2.76, 11.57], [4.01, 3.86, 13.55], [2.03, 5.91, 13.71], [2.01, 1.84, 14.17], [4.04, 0.57, 16.17], [4.08, 3.35, 16.61], [4.06, 5.9, 17.92], [2.03, 2.52, 18.94], [2.03, 5.24, 19.88], [4.05, 1.88, 20.81], [4.05, 4.57, 21.73], [2.02, 1.2, 22.68], [2.02, 3.94, 23.66], [4.05, 0.49, 24.76], [4.05, 3.26, 25.53], [4.05, 11.65, 2.27], [4.05, 8.81, 2.74], [4.05, 6.25, 3.99], [6.07, 9.58, 5.02], [6.07, 6.87, 5.93], [4.05, 10.25, 6.88], [4.04, 7.56, 7.81], [6.07, 10.93, 8.74], [6.07, 8.19, 9.75], [4.05, 11.67, 10.85], [4.05, 8.9, 11.58], [6.19, 9.96, 13.48], [4.04, 11.96, 13.58], [4.25, 7.76, 14.08], [6.11, 6.57, 16.15], [6.16, 9.39, 16.76], [6.07, 11.96, 17.92], [4.04, 8.61, 18.92], [4.06, 11.35, 19.87], [6.07, 7.95, 20.8], [6.08, 10.64, 21.74], [4.05, 7.28, 22.68], [4.05, 10.01, 23.66], [6.07, 6.56, 24.76], [6.08, 9.33, 25.53], [-2.15, 3.96, 15.28]], "top_of_the_easiest_route_A": [[2.02, 8.18, 1.28], [0.0, 6.52, 1.34], [0.0, 10.44, 26.16], [2.02, 12.04, 26.34], [4.05, 2.11, 1.28], [2.02, 0.44, 1.34], [2.02, 4.37, 26.16], [4.05, 5.97, 26.34], [6.08, 8.18, 1.28], [4.05, 6.52, 1.34], [4.05, 10.44, 26.16], [6.08, 12.04, 26.34], [2.02, 10.37, 0.31], [0.0, 8.34, 27.45], [2.02, 6.4, 27.49], [4.05, 4.29, 0.31], [2.02, 2.27, 27.45], [4.05, 0.33, 27.49], [6.08, 10.37, 0.31], [4.05, 8.34, 27.45], [6.08, 6.4, 27.49], [2.02, 10.29, 2.73], [2.02, 7.68, 3.66], [0.0, 10.91, 4.53], [-0.0, 8.27, 5.42], [2.03, 11.65, 6.4], [2.02, 8.95, 7.39], [2.02, 6.27, 8.36], [0.0, 9.68, 9.27], [0.01, 6.92, 10.14], [2.03, 10.3, 11.1], [2.01, 7.85, 12.3], [0.04, 6.21, 12.43], [-0.04, 10.05, 15.15], [2.03, 11.85, 15.1], [-0.08, 7.91, 16.57], [0.0, 10.52, 17.58], [2.01, 7.31, 18.43], [2.01, 9.94, 19.33], [-0.0, 6.58, 20.31], [-0.0, 9.29, 21.28], [-0.0, 11.99, 22.25], [2.02, 8.59, 23.19], [2.02, 11.36, 24.04], [-0.0, 8.03, 24.97], [4.05, 4.22, 2.73], [4.05, 1.61, 3.66], [2.03, 4.84, 4.53], [2.03, 2.19, 5.43], [4.05, 5.58, 6.39], [4.05, 2.87, 7.38], [4.06, 0.18, 8.34], [2.03, 3.57, 9.31], [2.02, 0.81, 10.16], [4.04, 4.15, 11.02], [4.17, 1.77, 12.29], [2.04, 0.3, 12.53], [2.07, 3.88, 15.07], [3.99, 5.63, 15.21], [2.06, 1.82, 16.58], [2.0, 4.48, 17.5], [4.04, 1.21, 18.43], [4.04, 3.9, 19.34], [2.03, 0.51, 20.29], [2.02, 3.22, 21.26], [2.02, 5.91, 22.24], [4.05, 2.51, 23.18], [4.04, 5.27, 24.04], [2.02, 1.95, 24.97], [6.08, 10.29, 2.73], [6.08, 7.68, 3.66], [4.05, 10.91, 4.53], [4.05, 8.27, 5.42], [6.08, 11.65, 6.4], [6.08, 8.94, 7.38], [6.07, 6.26, 8.34], [4.05, 9.68, 9.28], [4.05, 6.92, 10.12], [6.08, 10.22, 11.05], [5.98, 7.83, 12.25], [4.01, 6.26, 12.42], [4.02, 10.06, 15.17], [6.15, 11.68, 15.21], [4.03, 7.94, 16.63], [4.04, 10.43, 17.61], [6.08, 7.3, 18.41], [6.07, 9.94, 19.32], [4.04, 6.56, 20.33], [4.04, 9.28, 21.3], [4.05, 11.99, 22.25], [6.07, 8.58, 23.18], [6.07, 11.35, 24.04], [4.04, 8.03, 24.98], [0.0, 11.67, 2.28], [0.0, 8.82, 2.73], [0.0, 6.28, 4.0], [2.02, 9.62, 5.03], [2.03, 6.91, 5.95], [-0.0, 10.3, 6.9], [0.0, 7.62, 7.82], [2.03, 10.99, 8.78], [2.03, 8.28, 9.77], [-0.01, 11.73, 10.84], [0.04, 8.98, 11.6], [2.03, 9.94, 13.59], [-0.02, 11.79, 13.57], [0.15, 7.87, 14.14], [2.02, 6.59, 16.17], [1.99, 9.41, 16.6], [2.01, 11.92, 17.9], [-0.02, 8.58, 18.92], [-0.0, 11.32, 19.85], [2.02, 7.93, 20.81], [2.02, 10.63, 21.72], [-0.0, 7.27, 22.68], [-0.0, 10.0, 23.66], [2.02, 6.55, 24.75], [2.02, 9.33, 25.53], [2.02, 5.6, 2.28], [2.03, 2.75, 2.73], [2.03, 0.21, 4.0], [4.05, 3.55, 5.03], [4.05, 0.83, 5.94], [2.03, 4.22, 6.91], [2.03, 1.53, 7.83], [4.04, 4.92, 8.76], [4.05, 2.16, 9.76], [2.03, 5.62, 10.86], [2.04, 2.79, 11.71], [4.1, 4.04, 13.38], [2.03, 5.79, 13.64], [1.06, 1.84, 14.31], [4.1, 0.2, 16.27], [3.5, 1.97, 14.59], [4.03, 5.88, 17.91], [2.02, 2.53, 18.89], [2.01, 5.24, 19.83], [4.05, 1.86, 20.8], [4.04, 4.54, 21.74], [2.02, 1.19, 22.67], [2.02, 3.92, 23.65], [4.05, 0.48, 24.75], [4.05, 3.25, 25.53], [4.05, 11.67, 2.28], [4.05, 8.83, 2.73], [4.05, 6.28, 4.0], [6.08, 9.62, 5.03], [6.08, 6.91, 5.94], [4.05, 10.3, 6.9], [4.05, 7.62, 7.82], [6.09, 10.99, 8.77], [6.08, 8.25, 9.75], [4.06, 11.73, 10.86], [4.01, 8.96, 11.62], [6.0, 10.03, 13.47], [4.08, 11.8, 13.58], [4.08, 7.88, 14.18], [6.02, 6.44, 16.2], [6.07, 9.39, 16.61], [6.08, 11.93, 17.92], [4.05, 8.55, 18.97], [4.04, 11.3, 19.85], [6.07, 7.93, 20.8], [6.07, 10.62, 21.72], [4.04, 7.26, 22.69], [4.05, 10.01, 23.66], [6.07, 6.55, 24.75], [6.08, 9.33, 25.52], [4.05, 3.36, 16.8]]}, "notes_on_the_results": {"doubts": ["For the Al interstitial, at the boundary: its lowest form has an atom on another element's site, and might come apart.", "For the Al interstitial, in the perfect crystal: its lowest form has an atom on another element's site, and might come apart."]}, "run_times": ["search for forms and paths on the learned potential PET-MAD (169 atoms): 1,446 s on 16 vCPUs (Intel Xeon).", "r²SCAN relaxations of forms, paths and saddles in the DFT code, 29 runs (129 to 169 atoms): 84 to 1,428 s each on 8 vCPUs (AMD EPYC, Intel Xeon).", "search for forms and paths on the learned potential PET-MAD, 14 runs (129 to 169 atoms): 2 to 4,792 s each on 8 vCPUs (AMD EPYC, Intel Xeon).", "r²SCAN single point, with a search for lower electronic states, in the DFT code, 20 runs (128 to 169 atoms): 28 to 49 s each on one H200.", "PBEsol stresses of the perfect crystal, for its lattice, in the DFT code (2 atoms): 5 s on 16 vCPUs (AMD EPYC).", "PBEsol single point, with a search for lower electronic states, in the DFT code, 7 runs (128 to 169 atoms): 16 to 32 s each on one H200.", "RPBE stresses of the perfect crystal, for its lattice, in the DFT code (2 atoms): 7 s on 16 vCPUs (AMD EPYC).", "RPBE single point, with a search for lower electronic states, in the DFT code, 6 runs (129 to 169 atoms): 18 to 26 s each on one H200.", "RPBE single point, with a search for lower electronic states, in the DFT code (128 atoms): 18 s on one H100."]}